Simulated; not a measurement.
{"material": "I4₁/amd ScPO₄(110) on Cmc2₁ Zn₂PN₃(100)", "family": "junctions of semiconductors and insulators", "design": {"substrate": "Zn2PN3", "film": "ScPO4", "fit": 1}, "method": "One abrupt interface between two stoichiometric slabs in vacuum, at 0 K, with the film strained to the substrate. Indices are on the axes of each space group's standard setting. Each crystal was relaxed beforehand in r²SCAN+rVV10 in VASP. The learned potential PET-MAD ranked its faces and endings, and with D3 chose the arrangement, and but for magnetic metals and some other magnets set the film's thinning and inner displacements and each slab's far face, which DFT holds as they are. r²SCAN+rVV10 in our DFT code (PAW, 480 eV, dipole correction) relaxed up to 6 Å on each side of the interface, and the same atoms of each slab alone, for up to three pairs of endings. The values are those of the pair with the highest work of separation less the cost of its two cuts, which is the potential's less what the bare slabs gain in DFT. Band edges are those of the unstrained bulk crystals in HSE06, plus any spin–orbit shift from r²SCAN in VASP, lined up by the atoms' potentials in each slab's middle, and followed to the interface along any field there.", "check_against_measurements": {"summary": "The valence offsets were compared with published measurements on 103 pairs, whatever face was measured, and the conduction offsets on 40, many of them derived from measured gaps. They were 0.91 and 0.93 eV off (root mean square). Half of the valence offsets were within 0.38 eV, but 19 missed by over 1 eV, and the worst by 3.9 eV. Sorted afterwards, those with a face that is said to be made neutral by a partly filled plane, or with a warning of a field, did no better than predicting no change, and those with a gap of over 6 eV were about 1.2 eV off. The work and the dipole are unchecked. About a fifth of the library was added after this comparison: most of its magnets, ordered alloys and semimetals, every crystal of over 24 atoms, and those with Pr, Nd or a noble gas.", "properties": {"valence offset": {"bar": "missed, with a mean error in a change of 0.92 eV, against a bar of 0.35 and 1.76 for predicting no change", "least_change_taken_as_resolved": "0.95 eV"}, "conduction offset": {"bar": "missed, with a mean error in a change of 0.70 eV, against a bar of 0.35 and 1.42 for predicting no change", "least_change_taken_as_resolved": "0.95 eV"}}}, "warnings": ["Nothing tests how far the two crystals would react in time, or whether this interface could be grown. Other faces, endings or oxygen contents can give very different values."], "substrate": {"formula": "Zn2PN3", "space_group": "Cmc2_1", "lattice_lengths_A": [9.309, 5.438, 4.92], "face": "(100)", "cells_in_the_ending": 1, "outer_planes_before_relaxing": "Zn₂N₂, P₂N₂ at 1.5 Å, Zn₂N₂ at 3.0 Å", "on_the_relaxed_bare_face": "each element's outermost atom lies at a depth of 0.0 Å for N, 0.1 Å for Zn and 1.3 Å for P", "hse06_gap_eV": 4.21, "r2scan_rvv10_gap_without_spin_orbit_coupling_eV": 3.13, "spin_orbit_coupling_included": true, "bare_ionisation_energy_eV": 6.09, "bare_electron_affinity_eV": 1.88}, "film": {"formula": "ScPO4", "space_group": "I4_1/amd", "lattice_lengths_A": [6.562, 6.562, 5.797], "face": "(110)", "cells_in_the_ending": 1, "outer_planes_before_relaxing": "O₂, ScP at 0.8 Å, O₂ at 1.7 Å, O₂ at 2.3 Å", "on_the_relaxed_bare_face": "each element's outermost atom lies at a depth of 0.0 Å for O, 0.8 Å for P and 1.0 Å for Sc", "note": "The lattice lengths are the unstrained crystal's, and the bare levels the strained film's.", "hse06_gap_eV": 6.71, "r2scan_rvv10_gap_without_spin_orbit_coupling_eV": 5.22, "spin_orbit_coupling_included": false, "bare_ionisation_energy_eV": 9.41, "bare_electron_affinity_eV": 2.7}, "fit": "2 cells of ScPO₄(110) on 2 of Zn₂PN₃(100), with [1-1-1] along [010], in 53.5 Å² and 192 atoms; the film is strained by +3.2% and −3.6% in the plane and +0.5% along its normal", "values": {"valence_offset_eV": -3.95, "conduction_offset_eV": -1.45, "work_of_separation_J_per_m2": 0.36, "shortest_distance_across_A": 2.21, "interface_dipole_eV": -0.63, "alignment": "staggered (type II), with the lower conduction edge in ScPO₄ and the higher valence edge in Zn₂PN₃"}, "standard_errors": {}, "definitions": {"valence_offset_eV": "The film's valence edge less the substrate's.", "conduction_offset_eV": "The film's conduction edge less the substrate's.", "work_of_separation_J_per_m2": "The energy to part the interface into two relaxed slabs, with the film still strained.", "shortest_distance_across_A": "The shortest distance between an atom of the substrate and one of the film.", "interface_dipole_eV": "How far joining raises the film's levels against the substrate's, from where a common vacuum level puts them."}, "search": ["the learned potential PET-MAD, with D3's dispersion, relaxed 32 placings, and has a work of separation of 0.54 J/m² for this one", "Zn₂PN₃ ends, before relaxing and in one cell of its face, in Zn₂N₂, P₂N₂ at 1.5 Å, Zn₂N₂ at 3.0 Å", "ScPO₄ ends, before relaxing and in one cell of its face, in O₂, ScP at 0.8 Å, O₂ at 1.7 Å, O₂ at 2.3 Å"], "other_endings": [], "bonding": "shortest distance across 2.21 Å (O–Zn, the film's atom first); contacts within 1.17 times their covalent radii and 0.7 Å of both atoms' shortest: none", "structure": {"cell_A": [[0.0, 5.438, 0.0], [-9.84, 0.0, 0.0], [0.0, 0.0, 50.4]], "symbols": "Zn Zn N N P P N N N N Zn Zn Zn Zn N N P P N N N N Zn Zn Zn Zn N N P P N N N N Zn Zn Zn Zn N N P P N N N N Zn Zn Zn Zn N N P P N N N N Zn Zn Zn Zn N N P P N N N N Zn Zn Zn Zn N N P P N N N N Zn Zn Zn Zn N N P P N N N N Zn Zn O O Sc P O O O O Sc P O O O O Sc P O O O O Sc P O O O O Sc P O O O O Sc P O O O O Sc P O O O O Sc P O O O O Sc P O O O O Sc P O O O O Sc P O O O O Sc P O O O O Sc P O O O O Sc P O O O O Sc P O O O O Sc P O O", "substrate_atoms": 96, "positions_from_the_learned_potential_A": [[-2.37, 3.49, 6.64], [-9.75, 1.95, 6.64], [-0.47, 3.79, 6.55], [-2.93, 1.64, 6.55], [-2.53, 0.88, 7.9], [-0.07, 4.56, 7.9], [-0.81, 0.65, 7.92], [-3.27, 4.79, 7.92], [-2.92, 1.65, 9.28], [-0.46, 3.79, 9.28], [-9.83, 1.85, 9.5], [-2.45, 3.58, 9.5], [-2.46, 0.87, 11.05], [-0.0, 4.57, 11.05], [-0.47, 1.07, 11.26], [-2.93, 4.37, 11.26], [-2.52, 3.59, 12.6], [-0.06, 1.85, 12.6], [-0.82, 3.36, 12.6], [-3.28, 2.08, 12.6], [-2.93, 4.37, 13.94], [-0.47, 1.07, 13.94], [-0.0, 4.57, 14.13], [-2.46, 0.87, 14.13], [-2.46, 3.58, 15.72], [-0.0, 1.85, 15.72], [-0.47, 3.79, 15.91], [-2.93, 1.65, 15.91], [-2.52, 0.87, 17.25], [-0.06, 4.57, 17.25], [-0.82, 0.64, 17.25], [-3.28, 4.79, 17.25], [-2.92, 1.66, 18.6], [-0.48, 3.78, 18.6], [-0.02, 1.85, 18.84], [-2.46, 3.59, 18.84], [-2.49, 0.87, 20.41], [-0.03, 4.57, 20.4], [-0.5, 1.07, 20.6], [-2.95, 4.36, 20.6], [-2.54, 3.59, 21.99], [-0.11, 1.83, 21.98], [-0.83, 3.38, 21.97], [-3.29, 2.06, 21.97], [-2.94, 4.35, 23.35], [-0.48, 1.08, 23.34], [-9.82, 4.62, 23.47], [-2.41, 0.82, 23.51], [-7.29, 3.49, 6.64], [-4.83, 1.95, 6.64], [-5.39, 3.79, 6.55], [-7.85, 1.64, 6.55], [-7.45, 0.88, 7.9], [-4.99, 4.56, 7.9], [-5.73, 0.65, 7.92], [-8.19, 4.79, 7.92], [-7.84, 1.65, 9.28], [-5.38, 3.79, 9.28], [-4.91, 1.85, 9.5], [-7.37, 3.58, 9.5], [-7.38, 0.87, 11.05], [-4.92, 4.57, 11.05], [-5.39, 1.07, 11.26], [-7.85, 4.37, 11.26], [-7.44, 3.59, 12.6], [-4.98, 1.85, 12.6], [-5.74, 3.36, 12.6], [-8.2, 2.08, 12.6], [-7.85, 4.37, 13.94], [-5.39, 1.07, 13.94], [-4.92, 4.57, 14.13], [-7.38, 0.87, 14.13], [-7.38, 3.58, 15.72], [-4.92, 1.85, 15.72], [-5.39, 3.79, 15.91], [-7.85, 1.65, 15.91], [-7.44, 0.87, 17.25], [-4.98, 4.57, 17.25], [-5.74, 0.64, 17.25], [-8.2, 4.79, 17.25], [-7.87, 1.66, 18.58], [-5.4, 3.77, 18.58], [-4.91, 1.86, 18.78], [-7.39, 3.58, 18.78], [-7.39, 0.87, 20.33], [-4.94, 4.57, 20.34], [-5.39, 1.08, 20.52], [-7.86, 4.37, 20.51], [-7.49, 3.61, 21.9], [-5.0, 1.83, 21.91], [-5.76, 3.36, 21.9], [-8.22, 2.08, 21.89], [-7.91, 4.41, 23.2], [-5.45, 1.02, 23.2], [-4.83, 4.65, 23.15], [-7.34, 0.78, 23.13], [-5.15, 4.11, 43.85], [-2.53, 4.03, 43.84], [-6.3, 2.71, 42.78], [-3.84, 4.07, 43.06], [-4.13, 2.82, 42.16], [-3.55, 5.33, 42.16], [-5.93, 1.21, 41.4], [-1.75, 1.5, 41.41], [-3.84, 1.36, 40.64], [-6.3, 5.43, 40.55], [-5.03, 5.19, 39.73], [-2.64, 2.95, 39.73], [-2.64, 0.24, 39.12], [-5.04, 2.47, 39.12], [-3.84, 4.07, 38.25], [-6.3, 2.71, 38.28], [-1.78, 4.23, 37.43], [-5.9, 3.91, 37.42], [-3.44, 2.56, 36.77], [-4.23, 0.15, 36.77], [-6.3, 5.43, 35.94], [-3.84, 1.35, 35.92], [-2.57, 1.09, 35.09], [-5.1, 1.62, 35.09], [-5.1, 4.34, 34.44], [-2.57, 3.8, 34.44], [-6.3, 2.71, 33.59], [-3.84, 4.07, 33.62], [-4.24, 2.87, 32.76], [-3.44, 5.27, 32.76], [-5.9, 1.2, 32.11], [-1.77, 1.51, 32.11], [-3.84, 1.35, 31.28], [-6.3, 5.43, 31.26], [-5.04, 5.19, 30.4], [-2.63, 2.96, 30.39], [-2.64, 0.23, 29.73], [-5.03, 2.45, 29.81], [-3.82, 4.06, 28.93], [-6.3, 2.71, 29.01], [-1.74, 4.22, 28.03], [-5.89, 3.92, 28.16], [-3.46, 2.53, 27.42], [-4.11, 0.04, 27.27], [-6.3, 5.43, 26.82], [-3.9, 1.37, 26.48], [-2.67, 1.37, 25.53], [-5.27, 1.55, 25.86], [-0.23, 1.39, 43.85], [-7.45, 1.31, 43.84], [-1.38, 5.43, 42.78], [-8.76, 1.35, 43.06], [-9.05, 0.1, 42.16], [-8.47, 2.61, 42.16], [-1.01, 3.93, 41.4], [-6.67, 4.22, 41.41], [-8.76, 4.07, 40.64], [-1.38, 2.71, 40.55], [-0.11, 2.47, 39.73], [-7.56, 0.23, 39.73], [-7.56, 2.96, 39.12], [-0.12, 5.19, 39.12], [-8.76, 1.35, 38.25], [-1.38, 5.43, 38.28], [-6.7, 1.51, 37.43], [-0.98, 1.2, 37.42], [-8.36, 5.27, 36.77], [-9.15, 2.87, 36.77], [-1.38, 2.71, 35.94], [-8.76, 4.07, 35.92], [-7.49, 3.81, 35.09], [-0.18, 4.34, 35.09], [-0.18, 1.62, 34.44], [-7.49, 1.08, 34.44], [-1.38, 5.43, 33.59], [-8.76, 1.35, 33.62], [-9.16, 0.15, 32.76], [-8.36, 2.55, 32.76], [-0.98, 3.92, 32.11], [-6.69, 4.23, 32.11], [-8.76, 4.07, 31.28], [-1.38, 2.71, 31.26], [-0.13, 2.46, 30.39], [-7.56, 0.24, 30.4], [-7.57, 2.97, 29.8], [-0.12, 5.19, 29.73], [-8.77, 1.37, 28.93], [-1.38, 5.43, 28.91], [-6.71, 1.5, 28.16], [-1.01, 1.19, 28.03], [-8.49, 5.37, 27.28], [-9.13, 2.88, 27.39], [-1.38, 2.71, 26.69], [-8.7, 4.05, 26.47], [-7.33, 3.9, 25.83], [-0.11, 4.08, 25.53]], "relaxed_positions_A": [[-2.37, 3.49, 6.64], [-9.75, 1.95, 6.64], [-0.47, 3.79, 6.55], [-2.93, 1.64, 6.55], [-2.53, 0.88, 7.9], [-0.07, 4.56, 7.9], [-0.81, 0.65, 7.92], [-3.27, 4.79, 7.92], [-2.92, 1.65, 9.28], [-0.46, 3.79, 9.28], [-9.83, 1.85, 9.5], [-2.45, 3.58, 9.5], [-2.46, 0.87, 11.05], [-0.0, 4.57, 11.05], [-0.47, 1.07, 11.26], [-2.93, 4.37, 11.26], [-2.52, 3.59, 12.6], [-0.06, 1.85, 12.6], [-0.82, 3.36, 12.6], [-3.28, 2.08, 12.6], [-2.93, 4.37, 13.94], [-0.47, 1.07, 13.94], [-0.0, 4.57, 14.13], [-2.46, 0.87, 14.13], [-2.46, 3.58, 15.72], [-0.0, 1.85, 15.72], [-0.47, 3.79, 15.91], [-2.93, 1.65, 15.91], [-2.52, 0.87, 17.25], [-0.06, 4.57, 17.25], [-0.82, 0.64, 17.25], [-3.28, 4.79, 17.25], [-2.92, 1.65, 18.61], [-0.48, 3.79, 18.61], [-0.02, 1.85, 18.82], [-2.46, 3.59, 18.82], [-2.47, 0.86, 20.39], [-0.01, 4.58, 20.38], [-0.49, 1.07, 20.61], [-2.94, 4.36, 20.62], [-2.53, 3.58, 21.99], [-0.09, 1.85, 21.99], [-0.83, 3.38, 21.96], [-3.28, 2.05, 21.96], [-2.93, 4.34, 23.36], [-0.47, 1.12, 23.37], [-9.81, 4.65, 23.37], [-2.4, 0.8, 23.41], [-7.29, 3.49, 6.64], [-4.83, 1.95, 6.64], [-5.39, 3.79, 6.55], [-7.85, 1.64, 6.55], [-7.45, 0.88, 7.9], [-4.99, 4.56, 7.9], [-5.73, 0.65, 7.92], [-8.19, 4.79, 7.92], [-7.84, 1.65, 9.28], [-5.38, 3.79, 9.28], [-4.91, 1.85, 9.5], [-7.37, 3.58, 9.5], [-7.38, 0.87, 11.05], [-4.92, 4.57, 11.05], [-5.39, 1.07, 11.26], [-7.85, 4.37, 11.26], [-7.44, 3.59, 12.6], [-4.98, 1.85, 12.6], [-5.74, 3.36, 12.6], [-8.2, 2.08, 12.6], [-7.85, 4.37, 13.94], [-5.39, 1.07, 13.94], [-4.92, 4.57, 14.13], [-7.38, 0.87, 14.13], [-7.38, 3.58, 15.72], [-4.92, 1.85, 15.72], [-5.39, 3.79, 15.91], [-7.85, 1.65, 15.91], [-7.44, 0.87, 17.25], [-4.98, 4.57, 17.25], [-5.74, 0.64, 17.25], [-8.2, 4.79, 17.25], [-7.87, 1.66, 18.59], [-5.39, 3.78, 18.59], [-4.91, 1.86, 18.77], [-7.38, 3.58, 18.77], [-7.38, 0.86, 20.33], [-4.92, 4.57, 20.34], [-5.38, 1.08, 20.53], [-7.85, 4.36, 20.52], [-7.47, 3.61, 21.91], [-4.99, 1.83, 21.92], [-5.75, 3.35, 21.91], [-8.22, 2.09, 21.9], [-7.89, 4.41, 23.22], [-5.42, 1.02, 23.23], [-4.83, 4.63, 23.16], [-7.32, 0.79, 23.12], [-5.15, 4.11, 43.8], [-2.52, 4.03, 43.8], [-6.3, 2.71, 42.74], [-3.84, 4.07, 43.01], [-4.13, 2.82, 42.11], [-3.54, 5.33, 42.12], [-5.92, 1.21, 41.36], [-1.75, 1.5, 41.36], [-3.84, 1.36, 40.59], [-6.3, 5.43, 40.51], [-5.03, 5.19, 39.69], [-2.64, 2.95, 39.68], [-2.64, 0.24, 39.07], [-5.03, 2.47, 39.07], [-3.83, 4.07, 38.21], [-6.3, 2.71, 38.23], [-1.77, 4.23, 37.38], [-5.9, 3.91, 37.38], [-3.44, 2.56, 36.72], [-4.23, 0.15, 36.72], [-6.3, 5.43, 35.9], [-3.83, 1.35, 35.87], [-2.57, 1.09, 35.05], [-5.1, 1.62, 35.04], [-5.1, 4.34, 34.4], [-2.57, 3.8, 34.4], [-6.29, 2.71, 33.54], [-3.84, 4.07, 33.57], [-4.23, 2.87, 32.72], [-3.44, 5.27, 32.72], [-5.9, 1.2, 32.06], [-1.77, 1.51, 32.06], [-3.84, 1.35, 31.23], [-6.29, 5.43, 31.21], [-5.03, 5.19, 30.38], [-2.63, 2.96, 30.37], [-2.64, 0.23, 29.71], [-5.03, 2.46, 29.79], [-3.81, 4.06, 28.87], [-6.3, 2.71, 28.98], [-1.74, 4.22, 28.02], [-5.88, 3.92, 28.14], [-3.45, 2.55, 27.4], [-4.11, 0.06, 27.29], [-6.29, 5.44, 26.76], [-3.89, 1.38, 26.48], [-2.66, 1.34, 25.54], [-5.26, 1.56, 25.87], [-0.23, 1.39, 43.8], [-7.44, 1.31, 43.8], [-1.38, 5.43, 42.74], [-8.76, 1.35, 43.01], [-9.05, 0.11, 42.11], [-8.46, 2.61, 42.12], [-1.0, 3.93, 41.36], [-6.67, 4.22, 41.36], [-8.76, 4.08, 40.59], [-1.38, 2.71, 40.51], [-0.11, 2.47, 39.69], [-7.56, 0.23, 39.68], [-7.56, 2.96, 39.07], [-0.11, 5.19, 39.07], [-8.75, 1.36, 38.21], [-1.38, 5.43, 38.23], [-6.69, 1.51, 37.38], [-0.98, 1.2, 37.38], [-8.36, 5.28, 36.72], [-9.15, 2.87, 36.72], [-1.38, 2.71, 35.9], [-8.75, 4.07, 35.87], [-7.49, 3.81, 35.05], [-0.18, 4.34, 35.04], [-0.18, 1.62, 34.4], [-7.49, 1.08, 34.4], [-1.37, 5.43, 33.54], [-8.76, 1.35, 33.57], [-9.15, 0.15, 32.72], [-8.36, 2.56, 32.72], [-0.98, 3.92, 32.06], [-6.69, 4.23, 32.06], [-8.76, 4.07, 31.23], [-1.37, 2.71, 31.21], [-0.12, 2.47, 30.36], [-7.56, 0.24, 30.38], [-7.57, 2.98, 29.78], [-0.11, 5.2, 29.72], [-8.77, 1.37, 28.86], [-1.37, 5.43, 28.88], [-6.71, 1.5, 28.15], [-1.0, 1.21, 28.02], [-8.47, 5.36, 27.29], [-9.12, 2.86, 27.37], [-1.37, 2.71, 26.59], [-8.7, 4.05, 26.46], [-7.33, 3.9, 25.83], [-0.11, 4.1, 25.55]], "largest_force_eV_per_A": 0.022}, "run_times": ["structure search with the learned potential PET-MAD and D3 (192 atoms): 499 s on 16 vCPUs (Intel Xeon).", "r²SCAN+rVV10 potentials and edges of a bulk crystal in our DFT code, 2 runs (12 atoms): 5 s each on 16 vCPUs (AMD EPYC).", "HSE06 band edges of a bulk crystal in our DFT code, 2 runs (12 atoms): 9 to 14 s each on 16 vCPUs (AMD EPYC).", "r²SCAN+rVV10 relaxation of a slab in our DFT code, 3 runs (96 to 192 atoms): 95 to 597 s each on 16 vCPUs (Intel Xeon).", "r²SCAN+rVV10 single point of a slab in our DFT code, 3 runs (96 to 192 atoms): 27 to 104 s each on 16 vCPUs (Intel Xeon)."]}